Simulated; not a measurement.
{"formula": "Y2MgIrO6", "space_group": "P2_1/c", "property": "effective masses", "method": {"name": "r²SCAN without spin–orbit coupling or phonons, as the bare bands' conductivity masses, averaged over each edge's carriers at 300 K", "program": "The DFT code and BoltzTraP2 26.3.1", "known_error": "We have no test on magnets or on bands as narrow as its electrons' and holes', whose masses depend strongly on the functional, and whose real carriers often hop as small polarons."}, "notes": ["A carrier's mass is the harmonic mean over directions.", "The distance to the next band is the least at one k-point, among the states within 0.1 eV of the edge.", "Spin–orbit coupling on its heavy atoms can change the masses markedly.", "The moments are held in their order, which a real crystal may have lost at 300 K. Another order, even of nearly the same energy, can halve or double a heavy mass.", "Values are capped at 50 mₑ. A heavier mass is only rough, and the interpolation's noise can make it far too light.", "The remaining notes are on the crystal's structure and ground state.", "The ground state's band edges weren't searched for again with spin–orbit coupling, so its gap with that may be too wide. The ground state's two gaps alone don't show whether spin–orbit coupling has inverted the bands.", "The magnetic orders were compared without spin–orbit coupling, which is strong on Ir, and can change which is lowest.", "r²SCAN can choose the wrong magnetic order, or give one to a crystal that really has none."], "caution": "Some of these results are doubtful; see the notes after them.", "structure": {"cell": {"a": 5.299, "b": 5.675, "c": 9.278, "beta": 124.97}, "sites": [["Y", "4e", 0.2726, 0.0747, 0.7473], ["Mg", "2a", 0, 0, 0], ["Ir", "2d", 0.5, 0, 0.5], ["O", "4e", 0.1337, 0.0417, 0.2533], ["O", "4e", 0.2463, 0.6968, 0.0606], ["O", "4e", 0.3789, 0.1999, 0.0601]], "relaxed_in": "r²SCAN", "starting_structure": "a guess, made by putting other elements into another crystal's structure, and relaxing or resizing it with learned potentials"}, "values": {"electron_mass_mₑ": 12, "electron_masses_by_direction_mₑ": {"along b": 4.5, "at 10° from c": 46, "at 10° from the normal to the bc plane": "over 50"}, "electron_density_of_states_mass_mₑ": 14, "effective_density_of_conduction_states_at_300_K_per_cm3": 1.3e+21, "distance_to_the_next_conduction_band_of_its_spin_eV": 0.0, "hole_mass_mₑ": 5.1, "hole_masses_by_direction_mₑ": {"along b": 2.6, "at 18° from a": 7.1, "at 18° from the normal to the ab plane": 17}, "hole_density_of_states_mass_mₑ": 9.8, "effective_density_of_valence_states_at_300_K_per_cm3": 7.7e+20, "distance_to_the_next_valence_band_of_its_spin_eV": 0.0}, "ground_state": {"method": "r²SCAN", "program": "dft", "energy_above_hull_meV_per_atom": 31, "magnetic_order": "antiferromagnetic"}, "notes_on_the_results": {"notes": ["Electrons: 4.48 mₑ along b, 45.6 at 10° from c and 140 at 10° from the normal to the bc plane, with a harmonic mean of 11.9. Their density-of-states mass, with all bands and valleys, is 13.7 mₑ. Two bands of one spin meet at the edge.", "Two bands of one spin meet at the valence top.", "The gap of these bands, 0.31 eV, is well under HSE06's, 1.54, but HSE06 can overstate the gaps of such compounds, so either may be the nearer.", "The real crystal may be a metal, without these band edges.", "The magnetic cell is twice as large as the crystal's primitive cell. That folds the bands, so the next band can be the same one, brought from another wavevector.", "The remaining notes are on the crystal's structure and ground state.", "Without a U, the gap in r²SCAN of a compound with moments on an open d shell can be several times too narrow."]}, "run_times": {"this_property": ["r²SCAN single point with band energies, 6 runs (40 atoms, 96 k-points, spin-polarised): from 27 s (bands at 1 k-point) to 3.6 min (bands at 320 k-points) on 16 vCPUs (AMD EPYC), summing to 13 min.", "BoltzTraP2, band interpolation and Boltzmann transport (40 atoms, 20 bands, 399 irreducible k-points): 7 s on 4 vCPUs (AMD EPYC).", "Together these used 3.4 vCPU-hours."]}}